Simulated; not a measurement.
{"property": "ideal shear strength", "host": "Ni3Sn4", "host_structure": "Ni3Sn4-type", "load": "shear on (1 0 0) along [0 1 0]", "series": ["Ideal strengths of Ni3Sn4-type Ni3Sn4", "The ideal strength of Ni3Sn4-type crystals in shear on (1 0 0) along [0 1 0]"], "definition": "The crystal's (1 0 0) planes, whose normal is z, are sheared evenly towards [0 1 0], which is x, with its atoms and the other five stresses relaxed. The ideal strength is the first peak of the true stress against the engineering strain, along a path that keeps the cell's periodicity and the symmetry that the load leaves. It is an upper bound for a crystal with no defects, and real ones usually fail far below it.", "method": "r²SCAN, PBEsol and RPBE each relaxed the crystal and followed its own path, in VASP 6.6.1 (a patched build), in a cell of 7 atoms with 768 k-points and Methfessel–Paxton smearing of 0.2 eV. All values are from plane waves to 600 eV and the PAW datasets Ni_sv_GW and Sn_d_GW. Stresses were corrected for the basis's Pulay stress. An optimiser of ours relaxed whatever the load's symmetry leaves free, until what was left should change the stress by about 1% or 0.02 GPa, though a point, even the peak, can be some 6% high where the crystal is about to give way. The highest point was then nudged, within that symmetry, and relaxed again more tightly. A fall of under 2% or 0.12 GPa isn't counted as a peak. The peak is the highest calculated point, so its strain can be off by half a step, and its stress can be about 2% low. The runs had no spin, and at the highest stress a start from parallel moments found no lower state. r²SCAN's path was tested near its highest stress, and further back if it was unstable there. The test took the phonons by finite displacements (Phonopy), at the 2 wavevectors of a supercell of 14 atoms with 144 k-points, and long waves in every direction from the elastic constants under that stress. It misses instabilities at other wavevectors, and any that has healed by that strain. Wavevectors are in the conventional cell's reciprocal vectors. A long wave's stiffness isn't given where a phonon at Γ is imaginary. There is no spin–orbit coupling, zero-point motion or temperature.", "known_errors": "On the cases calculated so far, the main method missed its check against published measurements, most of them taken from abstracts or at second hand: a crystal's lowest limit in shear differed from the stress at an indenter's first pop-in by 38% (1.9 GPa) at the median of 22 crystals, and was the higher in 12, and the order was right in 83% of the pairs whose measurements differ by over 30%. In a sample of cases, a finer k-mesh with less smearing moved most peaks by under 1%, but several metals' by up to 7%. Where a curve pauses, the mesh can also decide whether that pause counts as the first peak, and so change the value severalfold. Single points in a second code, our DFT code, on the same structures gave most peak stresses within 2%, and all over 1 GPa within 6%. A metal's first slope is less certain than its peak. ", "peak_stress_GPa": {"r2SCAN": 9.5, "PBEsol": 9.51, "RPBE": 7.27}, "agreement": "The methods span 2.24 GPa, or 26% of their mean size.", "strain_at_the_peak_percent": {"r2SCAN": 24.5, "PBEsol": 24.5, "RPBE": 23.3}, "how_the_path_ends": {"r2SCAN, PBEsol and RPBE": "The stress passes through a smooth peak."}, "earlier_instability": "In r²SCAN no tested phonon or long wave is clearly unstable at a strain of 24.5%, where the stress is 100% of its highest.", "peak_stress_over_modulus_under_this_load_r2SCAN": 0.175, "unstrained_crystal": {"space_group": "C2/m (12)", "conventional_cell_to_which_the_indices_refer": {"r2SCAN": {"a_ang": 12.177, "b_ang": 4.063, "c_ang": 5.204, "beta": 105.11}, "PBEsol": {"a_ang": 12.111, "b_ang": 4.037, "c_ang": 5.188, "beta": 105.26}, "RPBE": {"a_ang": 12.414, "b_ang": 4.141, "c_ang": 5.32, "beta": 105.04}}, "modulus_under_this_load_from_the_elastic_constants_r2SCAN_GPa": 54, "the_same_from_a_parabola_through_the_path's_first_three_points_r2SCAN_GPa": 54, "structure_r2SCAN": {"cell_ang": [[-2.032, -1.587, 5.878], [2.032, -1.587, 5.878], [0.0, 5.204, 0.0]], "atoms_ang": ["Ni 0.000 0.000 0.000", "Ni 0.000 1.067 2.531", "Ni 0.000 0.963 9.225", "Sn 0.000 2.216 5.025", "Sn 0.000 -0.186 6.731", "Sn 0.000 3.681 2.025", "Sn 0.000 -1.651 9.731"]}}, "path_r2SCAN": {"columns": ["strain_percent", "stress_GPa", "energy_meV_per_atom", "volume_change_percent", "strain_along_z_percent", "the_Ni–Sn_bond_that_stretches_most_ang"], "rows": ["0.0 | 0.0 | 0.0 | 0.0 | 0.0 | 2.611", "1.4 | 0.76 | 0.6 | 0.0 | 0.0 | 2.623", "3.5 | 1.89 | 3.7 | 0.1 | 0.0 | 2.643", "7.0 | 3.75 | 14.6 | 0.3 | 0.1 | 2.681", "10.5 | 5.45 | 32.4 | 0.6 | 0.1 | 2.723", "14.0 | 6.94 | 56.3 | 1.1 | 0.2 | 2.769", "17.5 | 8.16 | 85.3 | 1.8 | 0.4 | 2.819", "21.0 | 9.05 | 118.4 | 2.6 | 0.8 | 2.876", "24.5 | 9.5 | 154.4 | 3.6 | 1.6 | 2.941", "26.2 | 9.47 | 172.9 | 4.2 | 2.4 | 2.978", "28.0 | 6.34 | 191.4 | 5.0 | 6.1 | 3.234"]}, "tests_of_stability_r2SCAN": {"columns": ["strain_percent", "lowest_phonon"], "rows": ["24.5 | 0.20i THz at Γ"]}, "path_PBEsol_strain_percent_and_stress_GPa": "0.0 0.0; 1.4 0.77; 3.5 1.93; 7.0 3.81; 10.5 5.51; 14.0 7.01; 17.5 8.27; 21.0 9.19; 24.5 9.51; 25.4 9.48; 26.2 9.12; 28.0 5.33", "path_RPBE_strain_percent_and_stress_GPa": "0.0 0.0; 1.4 0.62; 3.5 1.56; 7.0 3.04; 10.5 4.37; 14.0 5.52; 17.5 6.44; 21.0 7.07; 23.3 7.27; 24.5 7.24; 25.4 7.14; 26.2 5.39; 28.0 3.98", "at_the_highest_stress_r2SCAN": {"space_group": "P-1 (2)", "stresses_xx_yy_zz_yz_xz_xy_GPa_tension_positive": [0.01, 0.01, 0.01, 0.0, 9.5, -0.01], "bonds_in_the_cell_with_their_lengths_unstrained_and_here_ang": ["2 Ni–Sn: 2.61 to 2.94", "2 Ni–Sn: 2.66 to 2.99", "2 Ni–Ni: 2.75 to 2.95", "2 Ni–Sn: 2.67 to 2.81", "2 Ni–Sn: 2.53 to 2.62", "1 Sn–Sn: 2.95 to 3.03", "2 Ni–Sn: 2.66 to 2.72", "4 more sets", "2 Ni–Sn: 2.67 to 2.56", "2 Ni–Sn: 2.66 to 2.52", "2 Ni–Sn: 2.61 to 2.47"], "structure": {"cell_ang": [[-0.581, -1.516, 5.973], [3.573, -1.516, 5.973], [-0.183, 5.191, 0.0]], "atoms_ang": ["Ni 0.000 0.000 0.000", "Ni 0.623 1.088 2.674", "Ni 2.186 1.071 9.272", "Sn 1.005 2.219 5.058", "Sn 1.804 -0.061 6.888", "Sn 0.529 3.729 2.050", "Sn 2.280 -1.571 9.896"]}}, "run_times": ["r²SCAN relaxation of the crystal, in VASP (7 atoms): 3,149 s on 32 vCPUs (Intel Xeon).", "r²SCAN relaxations along the path, in VASP, 9 runs (7 atoms): 1,225 to 7,252 s each on 32 vCPUs (AMD EPYC, Intel Xeon).", "r²SCAN single point at the peak, and a trial of moments, in VASP (7 atoms): 2,968 s on 32 vCPUs (AMD EPYC).", "r²SCAN phonons and stiffness of the unstrained crystal, in VASP (21 atoms): 20,526 s on 32 vCPUs (Intel Xeon).", "r²SCAN phonons and stiffness of the strained crystal, in VASP (14 atoms): 24,066 s on 32 vCPUs (AMD EPYC).", "PBEsol relaxation of the crystal, in VASP (7 atoms): 519 s on 32 vCPUs (AMD EPYC).", "PBEsol relaxations along the path, in VASP, 5 runs (7 atoms): 1,307 to 1,936 s each on 32 vCPUs (AMD EPYC, Intel Xeon).", "RPBE relaxation of the crystal, in VASP (7 atoms): 741 s on 32 vCPUs (AMD EPYC).", "RPBE relaxations along the path, in VASP, 7 runs (7 atoms): 1,263 to 2,181 s each on 32 vCPUs (AMD EPYC, Intel Xeon)."]}